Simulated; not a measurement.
{"formula": "Be2(BO3)I", "space_group": "R-3c", "property": "band gap", "method": {"name": "HSE06, without phonons or spin–orbit coupling, but for the values that name the coupling", "program": "dft", "known_error": "In our tests on crystals other than halides to which it gave 4 to 6 eV, HSE06 missed 14 measured band gaps by 0.4 eV on average, nearly always too narrow, and 28 edges of absorption by as much, either way."}, "notes": ["The change that spin–orbit coupling makes to the gap is from HSE06 made self-consistent with it."], "values": {"band_gap_eV": 4.96, "gap_type": "direct", "valence_top_at": "Γ", "conduction_bottom_at": "Γ", "least_direct_gap_eV": 4.96, "band_gap_with_spin_orbit_eV": 4.6, "least_direct_gap_with_spin_orbit_eV": 4.6}, "structure": {"cell": {"a": 4.448, "c": 35.787}, "sites": [["Be", "12c", 0, 0, 0.0713], ["B", "6a", 0, 0, 0.25], ["O", "18e", 0.3086, 0, 0.25], ["I", "6b", 0, 0, 0]], "relaxed_in": "r²SCAN", "starting_structure": "a guess, made by putting other elements into another crystal's structure, and relaxing or resizing it with learned potentials"}, "ground_state": {"method": "r²SCAN", "program": "dft", "energy_above_hull_meV_per_atom": 0, "band_gap_eV": 4.42, "band_gap_with_spin_orbit_eV": 4.08, "magnetic_order": "none"}, "run_times": {"this_property": ["HSE06 single point with band energies (14 atoms, 49 k-points, bands at 4 k-points): 14 s on 16 vCPUs (Intel Xeon).", "HSE06 single point (14 atoms, 25 k-points): 9 s on 16 vCPUs (Intel Xeon).", "HSE06+SOC single point (14 atoms, 25 k-points): 30 s on 16 vCPUs (Intel Xeon).", "Together these used 14 vCPU-minutes."]}}